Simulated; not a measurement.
{"formula": "TlTiVO6", "space_group": "P4_2nm", "property": "effective masses", "method": {"name": "r²SCAN without spin–orbit coupling or phonons, as the bare bands' conductivity masses, averaged over each edge's carriers at 300 K", "program": "The DFT code and BoltzTraP2 26.3.1"}, "notes": ["A carrier's mass is the harmonic mean over directions.", "The distance to the next band is the least at one k-point, among the states within 0.1 eV of the edge."], "caution": "Some of these results are doubtful; see the notes after them.", "values": {"electron_mass_mₑ": 1.5, "electron_masses_by_direction_mₑ": {"in the ab plane": 1.9, "along c": 1.1}, "electron_density_of_states_mass_mₑ": 1.4, "effective_density_of_conduction_states_at_300_K_per_cm3": 4.2e+19, "conduction_bottom_at": "Γ", "distance_to_the_next_conduction_band_eV": 0.44, "hole_mass_mₑ": 2.0, "hole_masses_by_direction_mₑ": {"in the ab plane": 1.8, "along c": 2.5}, "hole_density_of_states_mass_mₑ": 2.0, "effective_density_of_valence_states_at_300_K_per_cm3": 6.9e+19, "valence_top_at": "Γ", "distance_to_the_next_valence_band_eV": 0.27}, "structure": {"cell": {"a": 4.692, "c": 9.23}, "sites": [["Tl", "2a", 0, 0, 0], ["Ti", "2a", 0, 0, 0.3307], ["V", "2a", 0, 0, 0.6695], ["O", "4c", 0.2207, 0.2207, 0.1859], ["O", "4c", 0.175, 0.175, 0.5009], ["O", "4c", 0.2089, 0.2089, 0.801]], "relaxed_in": "r²SCAN", "starting_structure": "a guess, made by putting other elements into a known structure and scaling its cell"}, "ground_state": {"method": "r²SCAN", "program": "dft", "energy_above_hull_meV_per_atom": 132, "magnetic_order": "none"}, "notes_on_the_results": {"notes": ["The gap of these bands, 0.90 eV, is well under HSE06's with spin–orbit coupling, 1.93, so their edges may be other states than the real ones, or have other shapes.", "The remaining notes are on the crystal's structure and ground state.", "At its size, the gap in r²SCAN is typically 20 to 40% too narrow, by our tests, and can be under half the real one."], "on_the_method": {"known_error": "These bands' gap is far from HSE06's, which our tests don't cover, and a light band's mass can then be off by a factor of two or more."}}, "run_times": {"this_property": ["r²SCAN single point with band energies, 2 runs (18 atoms, 128 k-points): 21 s (bands at 9 k-points) and 27 s (bands at 40 k-points) on 4 vCPUs (Intel Xeon).", "r²SCAN single point with band energies, 4 runs (18 atoms, 128 k-points): from 9 s (bands at 156 k-points) to 44 s (bands at 320 k-points) on 16 vCPUs, summing to 1.7 min.", "BoltzTraP2, band interpolation and Boltzmann transport (18 atoms, 6 bands, 251 irreducible k-points): 15 s on 4 vCPUs (AMD EPYC).", "Together these used 31 vCPU-minutes."]}}